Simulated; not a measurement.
{"material": "I4/mmm MoSi₂(101) on P3₁21 Te(10-10)", "family": "metals on semiconductors and insulators", "design": {"substrate": "Te", "film": "MoSi2", "fit": 1}, "method": "One abrupt interface between two stoichiometric slabs in vacuum, at 0 K, with the film strained to the substrate. Indices are on the axes of each space group's standard setting. Each crystal was relaxed beforehand in r²SCAN+rVV10 in VASP. The learned potential PET-MAD ranked its faces and endings, and with D3 chose the arrangement, and but for magnetic metals and some other magnets set the film's thinning and inner displacements and each slab's far face, which DFT holds as they are. r²SCAN+rVV10 in our DFT code (PAW, 480 eV, dipole correction) relaxed up to 6 Å on each side of the interface, and the same atoms of each slab alone, for up to three pairs of endings. The values are those of the pair with the highest work of separation less the cost of its two cuts, which is the potential's less what the bare slabs gain in DFT. Band edges are those of the unstrained bulk crystals in HSE06, plus any spin–orbit shift from r²SCAN in VASP, lined up by the atoms' potentials in each slab's middle, and followed to the interface along any field there.", "check_against_measurements": {"summary": "The barriers were compared with published measurements on 249 pairs, whatever face was measured and with a pair's two barriers related by its measured gap, and were 0.45 eV off for electrons and 0.53 for holes (root mean square), with the largest misses on wide gaps. Their differences between two substrates under one metal beat predicting none, though for electrons only narrowly without the gaps of over 5 eV, but those between two metals on one substrate didn't: they were 0.44 eV off against 0.38, though 70% of those measured at 0.2 eV or more had the right sign. The works were compared with those of 62 pairs, mostly from liquid drops on ceramics or glass and then raised by 28% (the median by which the solid metals' calculated surface energies exceed their liquids' measured surface tensions), and were 0.76 J/m² too high on average, most of all on nitrides, SiC and diamond, and their differences were worse than predicting none (1.04 against 0.54 J/m²). The dipole is unchecked. Where two metals' barriers were calculated to differ by 0.65 eV or more, the measured difference was typically a third of that, so a ranking of metals is the calculation's, and may not hold in real contacts. The 25 electron barriers that were calculated at 0.6 eV or less, with 1.5 eV or more for holes, were 0.5 eV too low on average. About a fifth of the library was added after this comparison: most of its magnets, ordered alloys and semimetals, every crystal of over 24 atoms, and those with Pr, Nd or a noble gas. Eleven electron barriers with those metals, seven of them Cr's, were then 0.77 eV off, or 0.43 without Cr on BN, which was 2.2 eV too low. Three more were stopped unfinished.", "properties": {"electron barrier": {"bar": "missed, with an error in a change of substrate of 0.63 eV, against a bar of 0.40 and 1.31 for predicting no change", "least_change_taken_as_resolved": "0.65 eV"}, "hole barrier": {"bar": "missed, with an error in a change of substrate of 0.80 eV, against a bar of 0.40 and 1.71 for predicting no change", "least_change_taken_as_resolved": "0.8 eV"}}, "failed": {"a barrier's change between two metals on one substrate": "an error of 0.44 eV, against a bar of 0.40 and 0.38 for predicting no change", "work of separation": "an error in a change of 1.04 J/m², against a bar of 0.45 and 0.54 for predicting no change"}}, "known_limit": "Against measurements of liquid metals on crystals with a gap, this method's works of separation did worse than predicting no change. They are those of ideal, clean faces, and can be many times the measured ones, above all on diamond, SiC and nitrides.", "warnings": ["Nothing tests how far the two crystals would react in time, or whether this interface could be grown. Other faces, endings or oxygen contents can give very different values."], "caution": "Some of these results are doubtful; see the notes after them.", "substrate": {"formula": "Te", "space_group": "P3_121", "lattice_lengths_A": [4.467, 4.467, 5.95], "face": "(10-10)", "cells_in_the_ending": 1, "outer_planes_before_relaxing": "Te, Te at 1.0 Å, Te at 2.1 Å", "hse06_gap_eV": 0.41, "r2scan_rvv10_gap_without_spin_orbit_coupling_eV": 0.34, "spin_orbit_coupling_included": true, "bare_ionisation_energy_eV": 4.71, "bare_electron_affinity_eV": 4.29}, "film": {"formula": "MoSi2", "space_group": "I4/mmm", "lattice_lengths_A": [3.198, 3.198, 7.817], "face": "(101)", "cells_in_the_ending": 1, "outer_planes_before_relaxing": "Si, Mo at 1.0 Å, Si at 2.0 Å, Si at 3.0 Å", "on_the_relaxed_bare_face": "each element's outermost atom lies at a depth of 0.0 Å for Si and 0.9 Å for Mo", "note": "The lattice lengths are the unstrained crystal's, and the bare levels the strained film's.", "bare_work_function_eV": 5.13}, "fit": "4 cells of MoSi₂(101) on 2 of Te(10-10), with [11-1] along [1-210], in 53.2 Å² and 84 atoms; the film is strained by −0.5% and −1.1% in the plane and +0.4% along its normal", "values": {"electron_barrier_eV": 0.2, "hole_barrier_eV": 0.22, "work_of_separation_J_per_m2": 1.73, "shortest_distance_across_A": 2.49, "interface_dipole_eV": 0.64}, "standard_errors": {}, "definitions": {"electron_barrier_eV": "The substrate's conduction edge less the Fermi level.", "hole_barrier_eV": "The Fermi level less the substrate's valence edge.", "work_of_separation_J_per_m2": "The energy to part the interface into two relaxed slabs, with the film still strained.", "shortest_distance_across_A": "The shortest distance between an atom of the substrate and one of the film.", "interface_dipole_eV": "How far joining raises the film's levels against the substrate's, from where a common vacuum level puts them."}, "search": ["the learned potential PET-MAD, with D3's dispersion, relaxed 32 placings, and has a work of separation of 1.78 J/m² for this one", "Te ends, before relaxing and in one cell of its face, in Te, Te at 1.0 Å, Te at 2.1 Å", "MoSi₂ ends, before relaxing and in one cell of its face, in Si, Mo at 1.0 Å, Si at 2.0 Å, Si at 3.0 Å"], "other_endings": [], "bonding": "shortest distance across 2.49 Å (Si–Te, the film's atom first); contacts within 1.17 times their covalent radii and 0.7 Å of both atoms' shortest: Si–Te 7.5 per nm² at 2.49–2.54 Å, Mo–Te 7.5 per nm² at 2.82–2.91 Å", "structure": {"cell_A": [[4.467, 0.0, 0.0], [0.0, 11.901, 0.0], [0.0, 0.0, 48.0]], "symbols": "Te Te Te Te Te Te Te Te Te Te Te Te Te Te Te Te Te Te Te Te Te Te Te Te Te Te Te Te Te Te Te Te Te Te Te Te Si Mo Si Si Mo Si Si Mo Si Si Mo Si Si Mo Si Si Mo Si Si Mo Si Si Mo Si Si Mo Si Si Mo Si Si Mo Si Si Mo Si Si Mo Si Si Mo Si Si Mo Si Si Mo Si", "substrate_atoms": 36, "positions_from_the_learned_potential_A": [[2.75, 11.79, 6.95], [1.07, 1.9, 7.86], [2.82, 3.88, 8.98], [0.57, 11.89, 10.87], [3.28, 1.98, 11.89], [0.59, 3.97, 12.91], [2.83, 0.0, 14.73], [1.05, 1.98, 15.75], [2.83, 3.97, 16.78], [0.59, 0.0, 18.6], [3.28, 1.98, 19.62], [0.59, 3.97, 20.65], [2.83, 0.0, 22.46], [1.05, 1.98, 23.49], [3.29, 4.46, 24.73], [0.12, 0.9, 25.85], [2.29, 0.06, 28.58], [2.03, 3.21, 28.62], [2.75, 5.84, 6.95], [1.07, 7.85, 7.86], [2.82, 9.83, 8.98], [0.57, 5.94, 10.87], [3.28, 7.93, 11.89], [0.59, 9.92, 12.91], [2.83, 5.95, 14.73], [1.05, 7.93, 15.75], [2.83, 9.92, 16.78], [0.59, 5.95, 18.6], [3.28, 7.93, 19.62], [0.59, 9.92, 20.65], [2.83, 5.95, 22.46], [1.05, 7.93, 23.49], [3.24, 10.48, 24.8], [0.27, 6.72, 25.81], [3.06, 6.1, 28.65], [4.22, 9.03, 28.65], [0.59, 0.33, 41.05], [2.8, 1.18, 40.13], [3.89, 10.97, 39.23], [1.65, 11.82, 38.25], [3.87, 0.77, 37.22], [0.52, 10.55, 36.25], [2.77, 11.39, 35.27], [0.53, 0.34, 34.29], [2.76, 1.18, 33.28], [3.9, 10.98, 32.29], [2.78, 2.89, 31.38], [3.88, 0.82, 30.45], [3.94, 9.25, 41.05], [1.69, 10.11, 40.13], [2.77, 8.0, 39.23], [0.53, 8.84, 38.25], [2.75, 9.7, 37.22], [3.86, 7.57, 36.25], [1.66, 8.42, 35.27], [3.89, 9.27, 34.27], [1.64, 10.14, 33.28], [2.77, 7.99, 32.33], [1.65, 11.83, 31.36], [2.67, 9.7, 30.51], [2.82, 6.28, 41.05], [0.57, 7.13, 40.13], [1.65, 5.02, 39.23], [3.88, 5.87, 38.25], [1.63, 6.72, 37.22], [2.75, 4.6, 36.25], [0.54, 5.44, 35.28], [2.77, 6.29, 34.28], [0.52, 7.15, 33.3], [1.65, 5.0, 32.33], [0.53, 8.84, 31.36], [1.55, 6.74, 30.55], [1.7, 3.3, 41.05], [3.92, 4.16, 40.13], [0.54, 2.05, 39.23], [2.77, 2.89, 38.25], [0.52, 3.75, 37.22], [1.63, 1.62, 36.25], [3.89, 2.46, 35.28], [1.65, 3.31, 34.29], [3.87, 4.17, 33.3], [0.55, 2.04, 32.34], [3.87, 5.86, 31.38], [0.46, 3.75, 30.53]], "relaxed_positions_A": [[2.75, 11.79, 6.95], [1.07, 1.9, 7.86], [2.82, 3.88, 8.98], [0.57, 11.89, 10.87], [3.28, 1.98, 11.89], [0.59, 3.97, 12.91], [2.83, 0.0, 14.73], [1.05, 1.98, 15.75], [2.83, 3.97, 16.78], [0.59, 0.0, 18.6], [3.28, 1.98, 19.62], [0.59, 3.97, 20.65], [2.83, 0.0, 22.46], [1.05, 1.98, 23.49], [3.29, 4.48, 24.7], [0.2, 0.87, 25.81], [2.34, 0.04, 28.65], [1.96, 3.18, 28.62], [2.75, 5.84, 6.95], [1.07, 7.85, 7.86], [2.82, 9.83, 8.98], [0.57, 5.94, 10.87], [3.28, 7.93, 11.89], [0.59, 9.92, 12.91], [2.83, 5.95, 14.73], [1.05, 7.93, 15.75], [2.83, 9.92, 16.78], [0.59, 5.95, 18.6], [3.28, 7.93, 19.62], [0.59, 9.92, 20.65], [2.83, 5.95, 22.46], [1.05, 7.93, 23.49], [3.23, 10.47, 24.75], [0.34, 6.72, 25.79], [3.06, 6.12, 28.67], [4.19, 9.1, 28.66], [0.62, 0.3, 41.08], [2.84, 1.16, 40.16], [3.92, 10.95, 39.26], [1.69, 11.79, 38.27], [3.91, 0.75, 37.25], [0.55, 10.52, 36.28], [2.8, 11.37, 35.29], [0.55, 0.32, 34.32], [2.78, 1.17, 33.29], [3.9, 10.96, 32.3], [2.77, 2.88, 31.4], [3.89, 0.83, 30.5], [3.97, 9.23, 41.08], [1.72, 10.08, 40.16], [2.81, 7.97, 39.26], [0.57, 8.82, 38.27], [2.79, 9.68, 37.25], [3.9, 7.55, 36.28], [1.68, 8.4, 35.3], [3.91, 9.24, 34.3], [1.66, 10.12, 33.3], [2.77, 7.96, 32.34], [1.66, 11.82, 31.39], [2.63, 9.67, 30.53], [2.86, 6.25, 41.08], [0.61, 7.11, 40.16], [1.69, 5.0, 39.26], [3.92, 5.84, 38.27], [1.67, 6.7, 37.25], [2.79, 4.57, 36.28], [0.56, 5.42, 35.3], [2.79, 6.27, 34.3], [0.54, 7.13, 33.31], [1.66, 5.0, 32.31], [0.5, 8.84, 31.37], [1.52, 6.75, 30.51], [1.74, 3.28, 41.08], [3.96, 4.13, 40.16], [0.57, 2.02, 39.26], [2.8, 2.87, 38.27], [0.56, 3.72, 37.25], [1.67, 1.6, 36.28], [3.92, 2.44, 35.3], [1.67, 3.3, 34.31], [3.89, 4.16, 33.31], [0.57, 2.05, 32.36], [3.86, 5.86, 31.36], [0.42, 3.76, 30.5]], "largest_force_eV_per_A": 0.056}, "notes_on_the_results": {"warnings": ["The joined cell has rearranged, moving an atom of Te in Te by 2.5 Å, and another search could end elsewhere."]}, "run_times": ["structure search with the learned potential PET-MAD and D3 (84 atoms): 196 s on 16 vCPUs (AMD EPYC).", "r²SCAN+rVV10 potentials and edges of a bulk crystal in our DFT code (3 atoms): 4 s on 16 vCPUs (AMD EPYC).", "HSE06 band edges of a bulk crystal in our DFT code (3 atoms): 7 s on 16 vCPUs (AMD EPYC).", "r²SCAN+rVV10 relaxation of a slab in our DFT code, 3 runs (36 to 84 atoms): 41 to 255 s each on 16 vCPUs (AMD EPYC).", "r²SCAN+rVV10 single point of a slab in our DFT code, 3 runs (36 to 84 atoms): 58 to 285 s each on 16 vCPUs (AMD EPYC)."]}